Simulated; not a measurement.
{"property": "how strain changes a point defect's energies", "host": "bixbyite Sc2O3", "formula": "Sc2O3", "defect": "F on a site of O paired with N on a site of O", "symbol": "F_O–N_O", "method": "Plane-wave PAW DFT, in a supercell of 160 sites with one k-point away from Γ, Gaussian smearing of 0.01 eV and no symmetry, at 0 K and without vibrations, dispersion or spin–orbit coupling. Each charge starts from its own lowest site, structure and spin, which a search of many sites, rebonded shapes and random moves had found in r²SCAN and HSE06, without strain and with an older build. HSE06 relaxed the atoms to 0.005 eV/Å without strain, and to 0.01 at each strain of the series. DD-r²SCAN and r²SCAN each moved the atoms again, without strain. Each method has its own lattice and elastic constants, and its cutoff's middle is 510 eV in HSE06, 570 eV in DD-r²SCAN and 570 eV in r²SCAN. DD-r²SCAN is a dielectric-dependent global hybrid on r²SCAN, whose 23.5% of exact exchange is the inverse of r²SCAN's optical permittivity. Each relaxed cell was searched for lower electronic states, with an open shell's net spin held. A strained one starts from the unstrained structure and magnetic order, so another form may come lower under strain. Dipoles come from the stress less the perfect supercell's, averaged over the defect's own symmetry. Charged formation energies have Kumagai and Oba's correction, with r²SCAN's static permittivity and its slope in the strain. Their dipoles take the band edge's own slope, in place of the program's estimated offset.", "known_error": "Against measurements, and as a share of their mean size, HSE06 missed the volumes of 12 dopants in Si, Ge, GaAs and diamond by 20% on average, the pressure shifts of 16 levels in Si, Ge, GaAs and InP by 19%, and the traceless dipoles of 6 defects in Si and diamond by 26%, with every clear sign right. Most of those levels' shifts are largely the band's own. No other host was checked, and so no oxide or nitride.", "definitions": "Strain and stress are positive in tension. The conventional cell's a lies along x and its b in the plane of x and y, and tensors are listed as xx, yy, zz, yz, xz and xy. The elastic dipole is minus the formation energy's slope in the strain, with the atoms' chemical potentials fixed. The relaxation volume is that energy's slope in the pressure, where 1 Å³ is 6.24 meV/GPa. It's the crystal's change of volume at a fixed number of sites. An atom's listed neighbours are only its nearest, and may leave out bonds that are over about a tenth longer. A charged defect's values depend on where its electrons go, and have the Fermi level tied to the valence band's top unless they name the conduction band. Where a strain splits either edge, dipoles and slopes take its mean, while the series takes the highest valence state and the lowest conduction one. Under biaxial strain the crystal is a film on the named plane with a free face, and under uniaxial stress a bar along the named direction with free sides, both by linear elasticity. Slopes are for the printed orientation under each equivalent plane or direction. The series takes at each sign the one that lowers the energy most, as if the defect could turn. Each charge is oriented and turned by itself, so the difference of two charges' printed slopes needn't be a level's. The values hold only for the printed form and its copies under the host's symmetry. Any form on an unlike site or along an unlike bond wasn't strained, though it can lie close in energy and have slopes of the other sign.", "notes": ["By the search it can also take the charge -2, +2, +3 and +5, at which it wasn't strained.", "All the methods share a supercell and k-point that needn't have the host's symmetry. Where an unpaired electron has nearly equal orbitals to choose from, that can pick one or turn the dipole."], "host_crystal": {"space_group": "Ia-3", "a_b_c_Å": {"HSE06": [9.825, 9.825, 9.825], "DD-r²SCAN": [9.799, 9.799, 9.799], "r²SCAN": [9.834, 9.834, 9.834]}, "volume_per_atom_Å3": {"HSE06": 11.85, "DD-r²SCAN": 11.76, "r²SCAN": 11.89}, "bulk_modulus_GPa": {"HSE06": 182, "DD-r²SCAN": 192, "r²SCAN": 182}, "elastic_constants_in_HSE06_GPa": {"C11": 292, "C12": 128, "C44": 95}, "band_gap_eV": {"HSE06": 5.71, "DD-r²SCAN": 6.73, "r²SCAN": 4.44}, "gap_under_pressure_meV_per_GPa": {"HSE06": 8.1, "DD-r²SCAN": 8.1, "r²SCAN": 8.3}, "dipole_to_add_per_unit_charge_for_the_conduction_band_in_HSE06_eV": [1.5, 1.5, 1.5, 0.0, 0.0, 0.0]}, "states": [{"charge": 1, "net_spin_μB": 1, "structure_in_HSE06": {"point_group_within_0.04_Å": "1", "in_words": "One N has 3 Sc at 2.13 to 2.16 Å and 1 Sc at 2.35 Å, and lies 0.16 Å from a site of O, which in the perfect crystal has 4 neighbours at a mean 2.12 Å. One F has 4 Sc at 2.15 to 2.36 Å, and lies on a site of O, which in the perfect crystal has 4 neighbours at a mean 2.12 Å. The largest moments, in μB, are 0.71 on N.", "nearest_atoms_Å": ["F 1.34 0.30 -0.18", "N -1.34 -0.30 0.18", "Sc -0.17 -0.99 -1.46", "Sc -3.02 -1.27 1.09", "Sc 2.37 1.27 -1.81", "Sc -0.22 1.27 1.17", "Sc 1.98 -1.34 1.17", "Sc -2.65 1.23 -1.04"]}, "Bader_charges_and_volumes_in_HSE06": "N -1.37 e and 15.9 Å³; F -0.85 e and 12.7 Å³; the perfect host's O -1.43 e and 14.1 Å³; the perfect host's Sc +2.14 e and 8.4 Å³", "elastic_dipole_eV": {"HSE06": [5.6, 3.3, 3.7, 0.4, -1.0, 0.1], "DD-r²SCAN": [5.7, 3.3, 3.7, 0.5, -1.0, 0.2], "r²SCAN": [5.5, 3.1, 3.5, 0.6, -1.0, 0.1]}, "relaxation_volume_Å3": {"HSE06": 3.7, "DD-r²SCAN": 3.5, "r²SCAN": 3.5}, "relaxation_volume_with_the_Fermi_level_at_the_conduction_band_Å3": {"HSE06": 5.0, "DD-r²SCAN": 4.8, "r²SCAN": 4.9}, "slopes_of_the_formation_energy": {"meV_per_%_of_biaxial_strain": {"(0 0 1)": {"HSE06": -57, "DD-r²SCAN": -57, "r²SCAN": -54}, "(0 1 0)": {"HSE06": -64, "DD-r²SCAN": -65, "r²SCAN": -62}, "(1 0 0)": {"HSE06": -22, "DD-r²SCAN": -19, "r²SCAN": -17}}, "meV_per_%_of_strain_under_uniaxial_stress": {"[1 1 0]": {"HSE06": -23, "DD-r²SCAN": -24, "r²SCAN": -22}, "[1 -1 0]": {"HSE06": -20, "DD-r²SCAN": -20, "r²SCAN": -19}, "[1 0 -1]": {"HSE06": -36, "DD-r²SCAN": -38, "r²SCAN": -36}, "[1 0 1]": {"HSE06": -12, "DD-r²SCAN": -12, "r²SCAN": -12}, "[0 1 -1]": {"HSE06": -3, "DD-r²SCAN": -1, "r²SCAN": 1}, "[0 1 1]": {"HSE06": -14, "DD-r²SCAN": -14, "r²SCAN": -13}}}}, {"charge": 0, "net_spin_μB": 0, "structure_in_HSE06": {"point_group_within_0.1_Å": "1", "in_words": "One N has 4 Sc at 2.03 to 2.09 Å, and lies on a site of O, which in the perfect crystal has 4 neighbours at a mean 2.12 Å. One F has 4 Sc at 2.15 to 2.33 Å, and lies on a site of O, which in the perfect crystal has 4 neighbours at a mean 2.12 Å.", "nearest_atoms_Å": ["N -0.22 -1.38 -0.05", "F 0.22 1.38 0.05", "Sc -1.23 0.00 -1.16", "Sc 0.92 -0.40 1.37", "Sc 1.24 -2.69 -0.78", "Sc -1.18 -2.69 1.27", "Sc 1.33 2.25 -1.57", "Sc -1.28 2.22 1.40"]}, "Bader_charges_and_volumes_in_HSE06": "N -1.81 e and 16.3 Å³; F -0.86 e and 12.6 Å³", "elastic_dipole_eV": {"HSE06": [4.2, 3.9, 4.0, -0.6, 0.3, -1.1], "DD-r²SCAN": [4.2, 3.9, 3.9, -0.6, 0.3, -1.2], "r²SCAN": [4.1, 3.8, 3.8, -0.6, 0.3, -1.1]}, "relaxation_volume_Å3": {"HSE06": 3.5, "DD-r²SCAN": 3.3, "r²SCAN": 3.4}, "slopes_of_the_formation_energy": {"meV_per_%_of_biaxial_strain": {"(0 0 1), (0 1 0)": {"HSE06": -47, "DD-r²SCAN": -47, "r²SCAN": -44}, "(1 0 0)": {"HSE06": -42, "DD-r²SCAN": -40, "r²SCAN": -39}}, "meV_per_%_of_strain_under_uniaxial_stress": {"[1 1 0]": {"HSE06": -4, "DD-r²SCAN": -3, "r²SCAN": -3}, "[1 -1 0]": {"HSE06": -31, "DD-r²SCAN": -33, "r²SCAN": -31}, "[1 0 -1]": {"HSE06": -15, "DD-r²SCAN": -14, "r²SCAN": -13}, "[1 0 1]": {"HSE06": -21, "DD-r²SCAN": -22, "r²SCAN": -21}, "[0 1 -1]": {"HSE06": -24, "DD-r²SCAN": -23, "r²SCAN": -22}, "[0 1 1]": {"HSE06": -8, "DD-r²SCAN": -8, "r²SCAN": -7}}}}, {"charge": -1, "net_spin_μB": 1, "structure_in_HSE06": {"point_group_within_0.04_Å": "1", "in_words": "One N has 4 Sc at 2.02 to 2.15 Å, and lies on a site of O, which in the perfect crystal has 4 neighbours at a mean 2.12 Å. One F has 3 Sc at 2.12 to 2.29 Å, and lies 0.19 Å from a site of O, which in the perfect crystal has 4 neighbours at a mean 2.12 Å. The host's other largest moves are Sc by 0.30 Å. The largest moments, in μB, are 0.25 on Sc.", "nearest_atoms_Å": ["N -0.19 -1.41 -0.02", "F 0.19 1.41 0.02", "Sc -1.18 -0.04 -1.12", "Sc 1.25 -2.71 -0.78", "Sc -1.18 -2.71 1.26", "Sc 1.33 2.23 -1.57", "Sc -1.26 2.17 1.41", "Sc 1.02 -0.52 1.51"]}, "Bader_charges_and_volumes_in_HSE06": "N -1.82 e and 16.6 Å³; F -0.85 e and 12.8 Å³", "elastic_dipole_eV": {"HSE06": [8.4, 7.2, 7.8, -1.6, 0.5, -0.8], "DD-r²SCAN": [8.6, 7.3, 7.9, -1.6, 0.6, -1.0], "r²SCAN": [8.0, 7.0, 7.5, -1.5, 0.6, -0.7]}, "relaxation_volume_Å3": {"HSE06": 6.9, "DD-r²SCAN": 6.6, "r²SCAN": 6.6}, "relaxation_volume_with_the_Fermi_level_at_the_conduction_band_Å3": {"HSE06": 5.6, "DD-r²SCAN": 5.3, "r²SCAN": 5.3}, "slopes_of_the_formation_energy": {"meV_per_%_of_biaxial_strain": {"(0 0 1)": {"HSE06": -88, "DD-r²SCAN": -90, "r²SCAN": -83}, "(0 1 0)": {"HSE06": -99, "DD-r²SCAN": -99, "r²SCAN": -92}, "(1 0 0)": {"HSE06": -76, "DD-r²SCAN": -75, "r²SCAN": -72}}, "meV_per_%_of_strain_under_uniaxial_stress": {"[1 1 0]": {"HSE06": -23, "DD-r²SCAN": -23, "r²SCAN": -23}, "[1 -1 0], [1 0 1]": {"HSE06": -44, "DD-r²SCAN": -46, "r²SCAN": -42}, "[1 0 -1]": {"HSE06": -31, "DD-r²SCAN": -31, "r²SCAN": -27}, "[0 1 -1]": {"HSE06": -49, "DD-r²SCAN": -49, "r²SCAN": -46}, "[0 1 1]": {"HSE06": -9, "DD-r²SCAN": -9, "r²SCAN": -9}}}}], "levels": [{"transition": "(+1/0)", "notes": ["These charges' lowest forms are different centres, on unlike sites, along unlike axes or with their parts exchanged. So this level and its shifts hold only if the defect can move from one to the other."], "above_the_valence_band_eV": {"HSE06": 1.96, "DD-r²SCAN": 2.6, "r²SCAN": 1.23}, "growth_of_its_distance_from_the_valence_band_meV_per_GPa": {"HSE06": -1, "DD-r²SCAN": -1, "r²SCAN": -1}, "growth_of_its_distance_from_the_conduction_band_meV_per_GPa": {"HSE06": 9, "DD-r²SCAN": 9, "r²SCAN": 9}}, {"transition": "(0/-1)", "notes": ["In r²SCAN it lies outside the gap."], "above_the_valence_band_eV": {"HSE06": 5.58, "DD-r²SCAN": 6.2, "r²SCAN": 4.7}, "growth_of_its_distance_from_the_valence_band_meV_per_GPa": {"HSE06": 21, "DD-r²SCAN": 21, "r²SCAN": 20}, "growth_of_its_distance_from_the_conduction_band_meV_per_GPa": {"HSE06": -13, "DD-r²SCAN": -12, "r²SCAN": -12}}], "agreement_of_the_methods": "Each of the defect's volumes and slopes has 3 methods. Of the 31 that aren't close to zero, they agree on every sign, and their range is a median 6% of the largest size. They agree on the order of the charges' volumes.", "series_in_HSE06": {"hydrostatic_pressure": {"volume_change_%": [-1.5, 0.0, 1.5], "pressure_GPa": [2.83, 0.0, -2.64], "band_gap_eV": [5.734, 5.712, 5.69], "charge_+1": {"change_in_formation_energy_meV": [63, 0, -63], "the_same_at_the_conduction_band_meV": [85, 0, -85], "mean_distance_from_N_to_its_4_nearest_Sc_Å": [2.185, 2.197, 2.209], "mean_distance_from_F_to_its_4_nearest_Sc_Å": [2.242, 2.256, 2.271]}, "charge_0": {"change_in_formation_energy_meV": [60, 0, -61], "mean_distance_from_N_to_its_4_nearest_Sc_Å": [2.062, 2.071, 2.08], "mean_distance_from_F_to_its_4_nearest_Sc_Å": [2.235, 2.249, 2.262]}, "charge_-1": {"change_in_formation_energy_meV": [116, 0, -118], "mean_distance_from_N_to_its_4_nearest_Sc_Å": [2.074, 2.083, 2.093], "mean_distance_from_F_to_its_3_nearest_Sc_Å": [2.181, 2.188, 2.194]}, "(+1/0)_between_different_centres_above_the_valence_band_eV": [1.956, 1.959, 1.961], "(0/-1)_above_the_valence_band_eV": [5.638, 5.582, 5.525]}, "biaxial_strain_on_(0 0 1)_unless_another_is_named": {"strain_%": [-2.0, -1.0, 0.0, 1.0, 2.0], "stress_GPa": [-6.55, -3.17, 0.0, 2.97, 5.76], "volume_change_per_unit_strain": 1.13, "band_gap_eV": [5.673, 5.697, 5.712, 5.649, 5.582], "rise_of_the_valence_top_beyond_its_mean_slope_meV": [67, 31, 0, 46, 92], "charge_+1": {"plane": ["(1 0 0)", "(1 0 0)", null, "(0 1 0)", "(0 1 0)"], "change_in_formation_energy_meV": [85, 46, 0, -22, -51], "the_same_at_the_conduction_band_meV": [46, 30, 0, -85, -181], "mean_distance_from_N_to_its_4_nearest_Sc_Å": [2.18, 2.189, 2.197, 2.206, 2.215], "mean_distance_from_F_to_its_4_nearest_Sc_Å": [2.232, 2.244, 2.256, 2.267, 2.279]}, "charge_0": {"plane": ["(1 0 0)", "(1 0 0)", null, "(0 1 0)", "(0 1 0)"], "change_in_formation_energy_meV": [76, 40, 0, -49, -101], "mean_distance_from_N_to_its_4_nearest_Sc_Å": [2.057, 2.064, 2.071, 2.076, 2.082], "mean_distance_from_F_to_its_4_nearest_Sc_Å": [2.227, 2.238, 2.249, 2.26, 2.273]}, "charge_-1": {"plane": ["(1 0 0)", "(1 0 0)", null, "(0 1 0)", "(0 1 0)"], "change_in_formation_energy_meV": [82, 45, 0, -146, -295], "mean_distance_from_N_to_its_4_nearest_Sc_Å": [2.069, 2.076, 2.083, 2.09, 2.098], "mean_distance_from_F_to_its_3_nearest_Sc_Å": [2.167, 2.177, 2.188, 2.187, 2.188]}, "(+1/0)_between_different_centres_above_the_valence_band_eV": [1.949, 1.953, 1.959, 1.932, 1.909], "(0/-1)_above_the_valence_band_eV": [5.588, 5.587, 5.582, 5.485, 5.387]}, "uniaxial_stress_along_[1 1 0]_unless_another_is_named": {"strain_%": [-1.0, 0.0, 1.0], "stress_GPa": [-2.39, 0.0, 2.29], "volume_change_per_unit_strain": 0.43, "band_gap_eV": [5.704, 5.712, 5.688], "rise_of_the_valence_top_beyond_its_mean_slope_meV": [15, 0, 18], "charge_+1": {"direction": ["[0 1 -1]", null, "[1 0 -1]"], "change_in_formation_energy_meV": [14, 0, -20], "the_same_at_the_conduction_band_meV": [6, 0, -44], "mean_distance_from_N_to_its_4_nearest_Sc_Å": [2.192, 2.197, 2.201], "mean_distance_from_F_to_its_4_nearest_Sc_Å": [2.25, 2.256, 2.262]}, "charge_0": {"direction": ["[1 1 0]", null, "[1 -1 0]"], "change_in_formation_energy_meV": [3, 0, -32], "mean_distance_from_N_to_its_4_nearest_Sc_Å": [2.07, 2.071, 2.076], "mean_distance_from_F_to_its_4_nearest_Sc_Å": [2.244, 2.249, 2.251]}, "charge_-1": {"direction": ["[0 1 1]", null, "[0 1 -1]"], "change_in_formation_energy_meV": [-7, 0, -68], "mean_distance_from_N_to_its_4_nearest_Sc_Å": [2.083, 2.083, 2.088], "mean_distance_from_F_to_its_3_nearest_Sc_Å": [2.18, 2.188, 2.188]}, "(+1/0)_between_different_centres_above_the_valence_band_eV": [1.948, 1.959, 1.947], "(0/-1)_above_the_valence_band_eV": [5.571, 5.582, 5.546]}}, "run_times": ["HSE06 relaxation and search for lower states of the perfect supercell, in the DFT code (160 atoms): 33 s on one H200.", "HSE06 relaxation and search for lower states, in the DFT code, 3 runs (160 atoms): 36 to 44 s each on one H100.", "HSE06 relaxations and searches for lower states under strain of the perfect supercell, in the DFT code, 8 runs (160 atoms): 60 to 114 s each on one H200.", "HSE06 relaxations and searches for lower states under strain, in the DFT code, 3 runs (160 atoms): 219 to 257 s each on one H100.", "DD-r²SCAN relaxation and search for lower states of the perfect supercell, in the DFT code (160 atoms): 51 s on one H200.", "DD-r²SCAN relaxation and search for lower states, in the DFT code, 3 runs (160 atoms): 50 to 66 s each on one H100.", "r²SCAN relaxation and search for lower states of the perfect supercell, in the DFT code (160 atoms): 311 s on 8 vCPUs (AMD EPYC).", "r²SCAN relaxation and search for lower states, in the DFT code, 3 runs (160 atoms): 358 to 797 s each on 8 vCPUs (AMD EPYC 9755)."]}